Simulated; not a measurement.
{"series": "H at the grain boundaries of Ru (hcp)", "what_changes": "the boundary", "about": "These values are gathered from the members' own records, and the series may have further members that aren't given here. A pair of members is compared in the methods that have both. The methods disagree on it if two put it in opposite orders, each by more than any stated margin, and it's otherwise too close to tell if one is within that margin. Signs are counted likewise. A percentage is null where the mean size is within the margin. Agreement between methods doesn't show that they're right.", "quantities": [{"quantity": "segregation energy, in eV: the guest's lowest form at the boundary less its lowest in the bulk, so negative where it's bound", "methods_and_checks": ["r²SCAN relaxations, from a learned potential's search, with the other methods as single points on those structures, scaled to their own lattices. They're at 0 K, with one guest in a small periodic cell. In our tests on 14 cases in metals, twice the area moved the lowest segregation energy by 0.04 eV on average (6% of the mean size, and at most 0.20 eV), and the change in the work of separation by 0.05 eV on average (5% of the mean size, and at most 0.39 eV). Harder searches on other potentials found a form over 0.05 eV lower, in the bulk or at the boundary, in none of 40 random cases, and on the faces in 1 of 40. This sort missed its lab check, of segregation energies in metals. Differences between guests' enthalpies in one metal were off by 0.43 eV, or 139% of their measured size. The median of three of our higher-energy boundaries stood for a polycrystal. Ours is the lowest site's energy at 0 K, while a measurement is made hot, and averages over many sites."], "members": [{"member": "Σ13 (31-40)[0001] symmetric tilt boundary", "r²SCAN": -0.22, "PBEsol": -0.21, "RPBE": -0.2}, {"member": "(10-11)[1-210] symmetric tilt boundary", "r²SCAN": -0.06, "PBEsol": -0.07, "RPBE": -0.06}, {"member": "(11-22)[1-100] symmetric tilt boundary", "r²SCAN": -0.1, "PBEsol": -0.13, "RPBE": -0.1}, {"member": "(10-13)[1-210] symmetric tilt boundary", "r²SCAN": -0.24, "PBEsol": -0.26, "RPBE": -0.22}, {"member": "(10-12)[1-210] symmetric tilt boundary", "r²SCAN": -0.09, "PBEsol": -0.11, "RPBE": -0.08}, {"member": "(11-21)[1-100] symmetric tilt boundary", "r²SCAN": 0.01, "PBEsol": 0.01, "RPBE": 0.01}, {"member": "(20-21)[1-210] symmetric tilt boundary", "r²SCAN": -0.25, "PBEsol": -0.27, "RPBE": -0.23}, {"member": "Σ7 (0001) twist boundary", "r²SCAN": -0.21, "PBEsol": -0.23, "RPBE": -0.2}, {"member": "Σ7 (21-30)[0001] symmetric tilt boundary", "r²SCAN": -0.31, "PBEsol": -0.31, "RPBE": -0.27}, {"member": "(11-23)[1-100] symmetric tilt boundary", "r²SCAN": -0.21, "PBEsol": -0.25, "RPBE": -0.19}, {"member": "(21-31) twin boundary", "r²SCAN": -0.42, "PBEsol": -0.42, "RPBE": -0.37}, {"member": "(11-24)[1-100] symmetric tilt boundary", "r²SCAN": -0.4, "PBEsol": -0.4, "RPBE": -0.36}], "agreement": {"margin": 0.05, "all methods": {"on_each_member's_sign": {"agree": 11, "disagree": 0, "too_close_to_tell": 1}, "on_each_pair's_order": {"agree": 50, "disagree": 0, "too_close_to_tell": 16}}, "PBEsol against r²SCAN": {"on_each_member's_sign": {"agree": 11, "disagree": 0, "too_close_to_tell": 1}, "on_each_pair's_order": {"agree": 50, "disagree": 0, "too_close_to_tell": 16}, "mean_difference": -0.0125, "mean_absolute_difference_as_percent_of_the_mean_size": 6.7, "mean_absolute_difference_in_changes_between_members_as_percent_of_their_mean_size": 11.1}, "RPBE against r²SCAN": {"on_each_member's_sign": {"agree": 11, "disagree": 0, "too_close_to_tell": 1}, "on_each_pair's_order": {"agree": 50, "disagree": 0, "too_close_to_tell": 16}, "mean_difference": 0.0192, "mean_absolute_difference_as_percent_of_the_mean_size": 9.1, "mean_absolute_difference_in_changes_between_members_as_percent_of_their_mean_size": 12.5}}}, {"quantity": "change in the ideal work of separation, in eV for each guest, when the boundary is parted into two free faces, with the guest in its lowest form on or just under either face", "methods_and_checks": ["r²SCAN relaxations, from a learned potential's search, with the other methods as single points on those structures, scaled to their own lattices. They're at 0 K, with one guest in a small periodic cell. In our tests on 14 cases in metals, twice the area moved the lowest segregation energy by 0.04 eV on average (6% of the mean size, and at most 0.20 eV), and the change in the work of separation by 0.05 eV on average (5% of the mean size, and at most 0.39 eV). Harder searches on other potentials found a form over 0.05 eV lower, in the bulk or at the boundary, in none of 40 random cases, and on the faces in 1 of 40. This sort passed its lab check, of the sign of a guest's effect on cohesion in metals. Most of those measurements are loose, and the size of the change is unchecked."], "members": [{"member": "Σ13 (31-40)[0001] symmetric tilt boundary", "note": "In r²SCAN and RPBE, on the faces, the cell without the guest is magnetic, which may be an artefact.", "r²SCAN": -0.74, "PBEsol": -0.69, "RPBE": -0.72}, {"member": "(10-11)[1-210] symmetric tilt boundary", "r²SCAN": -0.96, "PBEsol": -0.89, "RPBE": -0.88}, {"member": "(11-22)[1-100] symmetric tilt boundary", "note": "In r²SCAN, on the faces, the cell without the guest is magnetic, which may be an artefact.", "r²SCAN": -0.91, "PBEsol": -0.78, "RPBE": -0.84}, {"member": "(10-13)[1-210] symmetric tilt boundary", "note": "In r²SCAN, on the faces, the cell without the guest is magnetic, which may be an artefact.", "r²SCAN": -0.7, "PBEsol": -0.58, "RPBE": -0.65}, {"member": "(10-12)[1-210] symmetric tilt boundary", "r²SCAN": -0.82, "PBEsol": -0.71, "RPBE": -0.77}, {"member": "(11-21)[1-100] symmetric tilt boundary", "note": "In r²SCAN, on the faces, the cell without the guest is magnetic, which may be an artefact.", "r²SCAN": -1.01, "PBEsol": -0.92, "RPBE": -0.94}, {"member": "(20-21)[1-210] symmetric tilt boundary", "note": "In r²SCAN, on the faces, the cell without the guest is magnetic, which may be an artefact.", "r²SCAN": -0.76, "PBEsol": -0.68, "RPBE": -0.7}, {"member": "Σ7 (0001) twist boundary", "r²SCAN": -0.74, "PBEsol": -0.68, "RPBE": -0.69}, {"member": "Σ7 (21-30)[0001] symmetric tilt boundary", "note": "In r²SCAN, PBEsol and RPBE, on the faces, the cell without the guest is magnetic, which may be an artefact.", "r²SCAN": -0.59, "PBEsol": -0.53, "RPBE": -0.58}, {"member": "(11-23)[1-100] symmetric tilt boundary", "note": "In r²SCAN, on the faces, the cell without the guest is magnetic, which may be an artefact.", "r²SCAN": -0.79, "PBEsol": -0.68, "RPBE": -0.73}, {"member": "(21-31) twin boundary", "note": "In r²SCAN, on the faces, the cell without the guest is magnetic, which may be an artefact.", "r²SCAN": -0.56, "PBEsol": -0.52, "RPBE": -0.59}, {"member": "(11-24)[1-100] symmetric tilt boundary", "note": "In r²SCAN, on the faces, the cell without the guest is magnetic, which may be an artefact.", "r²SCAN": -0.52, "PBEsol": -0.44, "RPBE": -0.5}], "agreement": {"margin": 0.05, "all methods": {"on_each_member's_sign": {"agree": 12, "disagree": 0}, "on_each_pair's_order": {"agree": 48, "disagree": 0, "too_close_to_tell": 18}}, "PBEsol against r²SCAN": {"on_each_member's_sign": {"agree": 12, "disagree": 0}, "on_each_pair's_order": {"agree": 49, "disagree": 0, "too_close_to_tell": 17}, "mean_difference": 0.0833, "mean_absolute_difference_as_percent_of_the_mean_size": 11.0, "mean_absolute_difference_in_changes_between_members_as_percent_of_their_mean_size": 19.0}, "RPBE against r²SCAN": {"on_each_member's_sign": {"agree": 12, "disagree": 0}, "on_each_pair's_order": {"agree": 51, "disagree": 0, "too_close_to_tell": 15}, "mean_difference": 0.0425, "mean_absolute_difference_as_percent_of_the_mean_size": 6.3, "mean_absolute_difference_in_changes_between_members_as_percent_of_their_mean_size": 19.4}}}]}